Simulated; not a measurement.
{"formula": "BaBiF7", "space_group": "Pa-3", "property": "phonon spectrum", "method": {"name": "harmonic phonons by finite displacements in r²SCAN", "program": "The DFT code for the forces and phonopy 4.13 for the interpolation, with our own scripts for the force constants and sums", "known_error": "In our tests of r²SCAN on insulators without moments, the highest optical frequency at Γ, without any longitudinal shift, was typically 1.3% from the measured one (91 crystals) and the entropy at 298 K 1.2% (62), with nine in ten within about 6 and 4%, but one soft polar mode was 30% too low."}, "notes": ["The force constants are from frozen waves at 4 distinct wavevectors, on a superlattice that is at least 20 Å across.", "The LO–TO splitting is from Born charges and ε∞ found by perturbation theory with r²SCAN.", "The sums over the modes are given whether or not the crystal survives to each temperature, and leave out anharmonicity and thermal expansion.", "An instability between the calculated wavevectors could be missed, as could a weak one to a uniform strain.", "The Debye temperature is that of a Debye spectrum with the same mean frequency, and can lie far from the usual one, which rests on the sound waves.", "The dispersion's lines are in the reciprocal axes of the conventional cell, and run from Γ up to the wave that doubles the primitive cell. A point with * is interpolated, which is least sure for the lowest branches, and can make a real mode imaginary. At ζ = 0 the longitudinal modes have their shift for that direction. Only the lowest and the highest modes are listed, and … stands for the rest.", "The vibrations are calculated without spin–orbit coupling, which can shift them with such heavy atoms.", "The remaining notes are on the crystal's structure and ground state.", "The gap of a halide in r²SCAN is typically 25 to 35% too narrow, by our tests."], "structure": {"cell": {"a": 10.051}, "sites": [["Ba", "4a", 0, 0, 0], ["Ba", "4b", 0.5, 0.5, 0.5], ["Bi", "8c", 0.2225, 0.2225, 0.2225], ["F", "8c", 0.3396, 0.3396, 0.3396], ["F", "24d", 0.0466, 0.1158, 0.2552], ["F", "24d", 0.097, 0.1268, 0.7729]], "relaxed_in": "r²SCAN", "starting_structure": "a guess, made by putting other elements into another crystal's structure, and relaxing or resizing it with learned potentials"}, "values": {"has_imaginary_modes": false, "highest_frequency_cm-1": 546, "optical_frequencies_at_gamma_cm-1": [38, 38, 38, 42, 42, 50, 50, 59, 59, 59, 60, 60, 60, 60, 63, 63, 63, 66, 70, 71, 71, 71, 75, 75, 78, 78, 78, 79, 79, 79, 83, 83, 83, 83, 83, 83, 99, 99, 102, 103, 103, 106, 106, 106, 107, 107, 107, 110, 110, 110, 120, 120, 120, 121, 121, 121, 122, 122, 122, 129, 133, 133, 135, 136, 136, 136, 137, 137, 137, 144, 144, 144, 147, 147, 148, 148, 153, 153, 153, 160, 160, 160, 164, 164, 164, 213, 219, 219, 219, 220, 220, 220, 225, 225, 225, 228, 228, 245, 245, 245, 246, 246, 246, 246, 249, 249, 250, 254, 254, 254, 258, 258, 258, 266, 266, 266, 270, 270, 276, 276, 276, 278, 278, 278, 279, 279, 280, 280, 280, 285, 292, 292, 292, 293, 293, 293, 298, 304, 304, 304, 305, 305, 305, 312, 312, 312, 312, 312, 312, 324, 324, 326, 326, 326, 329, 329, 329, 403, 403, 403, 408, 408, 409, 409, 410, 410, 410, 416, 416, 416, 422, 422, 422, 428, 439, 444, 444, 444, 451, 451, 451, 482, 482, 482, 484, 487, 487, 487, 491, 497, 497, 497, 502, 502, 505, 505, 505, 510, 510, 510, 513, 513, 520, 520, 520, 521, 526, 526, 526, 528, 546, 546, 546], "frequencies_at_zone_boundary_cm-1": {"X": [33, 33, 34, 34, 47, 47, 49, 49, 53, 53, 53, 53, 57, 57, 61, 61, 62, 62, 66, 66, 67, 67, 68, 68, 72, 72, 73, 73, 75, 75, 76, 76, 80, 80, 86, 86, 89, 89, 93, 93, 97, 97, 99, 99, 106, 106, 107, 107, 111, 111, 112, 112, 116, 116, 121, 121, 121, 121, 125, 125, 128, 128, 131, 131, 133, 133, 134, 134, 137, 137, 141, 141, 144, 144, 144, 144, 146, 146, 152, 152, 152, 152, 157, 157, 158, 158, 165, 165, 216, 216, 218, 218, 221, 221, 227, 227, 233, 233, 236, 236, 240, 240, 242, 242, 249, 249, 250, 250, 251, 251, 256, 256, 262, 262, 262, 262, 265, 265, 265, 265, 271, 271, 271, 271, 278, 278, 280, 280, 280, 280, 283, 283, 287, 287, 290, 290, 296, 296, 297, 297, 305, 305, 308, 308, 309, 309, 311, 311, 312, 312, 319, 319, 319, 319, 325, 325, 327, 327, 329, 329, 402, 402, 408, 408, 410, 410, 411, 411, 414, 414, 414, 414, 418, 418, 420, 420, 438, 438, 439, 439, 444, 444, 451, 451, 483, 483, 484, 484, 488, 488, 489, 489, 499, 499, 502, 502, 502, 502, 508, 508, 510, 510, 518, 518, 520, 520, 521, 521, 527, 527, 530, 530, 537, 537, 545, 545], "M": [34, 34, 34, 34, 44, 44, 44, 44, 58, 58, 58, 58, 60, 60, 60, 60, 65, 65, 65, 65, 68, 68, 68, 68, 73, 73, 73, 73, 76, 76, 76, 76, 84, 84, 84, 84, 92, 92, 92, 92, 98, 98, 98, 98, 108, 108, 108, 108, 115, 115, 115, 115, 117, 117, 117, 117, 120, 120, 120, 120, 129, 129, 129, 129, 129, 129, 129, 129, 137, 137, 137, 137, 143, 143, 143, 143, 149, 149, 149, 149, 154, 154, 154, 154, 161, 161, 161, 161, 218, 218, 218, 218, 229, 229, 229, 229, 233, 233, 233, 233, 242, 242, 242, 242, 246, 246, 246, 246, 254, 254, 254, 254, 263, 263, 263, 263, 267, 267, 267, 267, 269, 269, 269, 269, 275, 275, 275, 275, 281, 281, 281, 281, 287, 287, 287, 287, 297, 297, 297, 297, 309, 309, 309, 309, 311, 311, 311, 311, 317, 317, 317, 317, 321, 321, 321, 321, 328, 328, 328, 328, 406, 406, 406, 406, 411, 411, 411, 411, 415, 415, 415, 415, 419, 419, 419, 419, 438, 438, 438, 438, 446, 446, 446, 446, 484, 484, 484, 484, 489, 489, 489, 489, 499, 499, 499, 499, 509, 509, 509, 509, 514, 514, 514, 514, 522, 522, 522, 522, 527, 527, 527, 527, 538, 538, 538, 538], "R": [43, 43, 43, 43, 44, 44, 44, 44, 50, 50, 50, 50, 53, 53, 53, 53, 72, 72, 72, 72, 74, 74, 74, 74, 74, 74, 74, 74, 81, 81, 81, 81, 86, 86, 86, 86, 89, 89, 89, 89, 91, 91, 91, 91, 109, 109, 109, 109, 119, 119, 119, 119, 120, 120, 120, 120, 121, 121, 121, 121, 123, 123, 123, 123, 127, 127, 127, 127, 134, 134, 134, 134, 140, 140, 140, 140, 150, 150, 150, 150, 155, 155, 155, 155, 158, 158, 158, 158, 223, 223, 223, 223, 230, 230, 230, 230, 232, 232, 232, 232, 245, 245, 245, 245, 246, 246, 246, 246, 252, 252, 252, 252, 263, 263, 263, 263, 265, 265, 265, 265, 272, 272, 272, 272, 274, 274, 274, 274, 279, 279, 279, 279, 285, 285, 285, 285, 299, 299, 299, 299, 311, 311, 311, 311, 313, 313, 313, 313, 316, 316, 316, 316, 321, 321, 321, 321, 327, 327, 327, 327, 406, 406, 406, 406, 414, 414, 414, 414, 415, 415, 415, 415, 416, 416, 416, 416, 441, 441, 441, 441, 443, 443, 443, 443, 486, 486, 486, 486, 487, 487, 487, 487, 501, 501, 501, 501, 508, 508, 508, 508, 515, 515, 515, 515, 522, 522, 522, 522, 530, 530, 530, 530, 534, 534, 534, 534]}, "dispersion_cm-1": {"(ζ, 0, 0)": {"ζ = 0": [0, 0, 0, 38, 38, 39, 42, 42, 50, 50, 59, 59, 59, 60, 60, 60, 60, 63, 63, 66, 70, 70, 71, 71, 74, 75, 75, "…", 522, 526, 526, 528, 544, 546, 546, 546], "ζ = 1/4*": [18, 18, 27, 40, 42, 42, 44, 45, 48, 53, 55, 57, 57, 61, 61, 62, 62, 63, 65, "…", 528, 543, 543, 545, 546], "ζ = 1/2": [34, 34, 34, 34, 47, 47, 49, 49, 53, 53, 53, 53, 57, 57, 61, 61, 62, 62, 66, 66, 67, 67, 68, 68, 72, 72, 73, 73, 75, 75, "…", 521, 521, 527, 527, 530, 530, 537, 537, 545, 545]}, "(ζ, ζ, 0)": {"ζ = 0": [0, 0, 0, 38, 38, 39, 42, 42, 50, 50, 59, 59, 59, 60, 60, 60, 60, 63, 63, 66, 70, 70, 71, 71, 74, 75, 75, "…", 522, 526, 526, 528, 544, 546, 546, 546], "ζ = 1/4*": [17, 25, 40, 41, 43, 45, 45, 48, 48, 51, 52, 55, 58, 60, 60, "…", 528, 540, 542, 543, 543], "ζ = 1/2": [34, 34, 34, 34, 44, 44, 44, 44, 58, 58, 58, 58, 59, 59, 59, 59, 65, 65, 65, 65, 68, 68, 68, 68, 73, 73, 73, 73, 76, 76, 76, 76, 84, 84, 84, 84, 92, 92, 92, 92, 98, 98, 98, 98, 108, 108, 108, 108, 115, 115, 115, 115, 117, 117, 117, 117, 120, 120, 120, 120, "…", 509, 509, 509, 509, 514, 514, 514, 514, 522, 522, 522, 522, 527, 527, 527, 527, 538, 538, 538, 538]}, "(ζ, ζ, ζ)": {"ζ = 0": [0, 0, 0, 38, 38, 39, 42, 42, 50, 50, 59, 59, 59, 60, 60, 60, 60, 63, 63, 66, 70, 70, 71, 71, 74, 75, 75, "…", 522, 526, 526, 528, 544, 546, 546, 546], "ζ = 1/4*": [25, 25, 41, 41, 45, 47, 48, 48, 50, 50, 52, 55, 58, 58, 60, 62, 62, 64, 65, 65, 69, 70, 70, "…", 527, 527, 527, 540, 540, 540, 542], "ζ = 1/2": [43, 43, 43, 43, 44, 44, 44, 44, 50, 50, 50, 50, 53, 53, 53, 53, 72, 72, 72, 72, 74, 74, 74, 74, 74, 74, 74, 74, 81, 81, 81, 81, 86, 86, 86, 86, 89, 89, 89, 89, 91, 91, 91, 91, 109, 109, 109, 109, 119, 119, 119, 119, 120, 120, 120, 120, 121, 121, 121, 121, "…", 508, 508, 508, 508, 515, 515, 515, 515, 522, 522, 522, 522, 530, 530, 530, 530, 534, 534, 534, 534]}}, "density_of_states": {"bin_width_cm-1": 40, "percent_of_modes": [1, 13, 11, 14, 1, 6, 13, 11, 4, 0, 9, 2, 9, 6]}, "mean_frequency_cm-1": 255, "mean_frequency_by_element_cm-1": {"Ba": 89, "Bi": 163, "F": 292}, "debye_temperature_of_the_mean_frequency_K": 489, "widest_gap_cm-1": 72, "branch_groups": [{"branches": 88, "range_cm-1": [0, 165], "kinetic_energy_percent": {"F": 55, "Ba": 27, "Bi": 18}}, {"branches": 72, "range_cm-1": [213, 330], "kinetic_energy_percent": {"F": 93}}, {"branches": 24, "range_cm-1": [402, 452], "kinetic_energy_percent": {"F": 99}}, {"branches": 32, "range_cm-1": [482, 546], "kinetic_energy_percent": {"F": 92}}], "zero_point_energy_meV_per_atom": 47.4, "vibrational_free_energy_meV_per_atom": {"50 K": 47, "100 K": 44, "200 K": 29, "298 K": 5, "600 K": -109, "1000 K": -317}, "vibrational_entropy_J_per_K_mol_atoms": {"50 K": 3.3, "100 K": 9.1, "200 K": 19.5, "298 K": 27.5, "600 K": 43.5, "1000 K": 55.9}, "isochoric_heat_capacity_J_per_K_mol_atoms": {"50 K": 5.7, "100 K": 11.5, "200 K": 18.4, "298 K": 21.4, "600 K": 23.9, "1000 K": 24.6}, "isochoric_specific_heat_at_298_K_J_per_g_K": 0.402, "mean_on_site_force_constant_N_per_m": {"Ba": 78, "Bi": 601, "F": 118}, "rms_displacement_along_one_axis_at_298_K_Å": {"Ba": 0.108, "Bi": 0.088, "F": 0.131}, "rms_displacement_along_one_axis_at_0_K_Å": {"Ba": 0.04, "Bi": 0.031, "F": 0.067}}, "ground_state": {"method": "r²SCAN", "program": "dft", "energy_above_hull_meV_per_atom": 0, "magnetic_order": "none"}, "notes_on_the_results": {"notes": ["The optical frequencies at Γ are without the shift of the longitudinal modes, which takes none above the highest.", "The zone's boundary is listed only where a wave doubles the cell. The softest mode there has 44% of its kinetic energy on Bi, 34% on F and 22% on Ba, and moves the atoms mostly across the wavevector. F moves furthest."]}, "run_times": {"this_property": ["r²SCAN single point, 84 runs: from 27 s (72 atoms, 16 k-points) to 3.5 min (144 atoms, 8 k-points) on 16 vCPUs, summing to 2.2 h.", "r²SCAN DFPT permittivity and Born charges with their ground state (72 atoms, 3×3×3 k-mesh, further k-points of its own for the field's response): 2.6 min on 16 vCPUs (Intel Xeon).", "phonopy, phonon spectrum and thermal properties from given force constants (72 atoms): 15 s on 4 vCPUs (AMD EPYC).", "phonopy, phonon density of states from given force constants (72 atoms): 5 s on 4 vCPUs (AMD EPYC).", "phonopy, phonon dispersion from given force constants (72 atoms): 4 s on 4 vCPUs (AMD EPYC).", "Together these used 35 vCPU-hours."]}}